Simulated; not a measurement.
{"formula": "LaRuAsN", "space_group": "P4/nmm", "property": "Bader charges", "method": {"name": "r²SCAN, with Bader's analysis of the density", "program": "our DFT code", "known_error": "In our tests on over 100 crystals, our DFT code's and VASP's mean charges of an element differed by 0.01 e in the median, and by about 0.3 e at most, in perchlorates, where our DFT code's match a calculation with all the electrons."}, "notes": ["A Bader charge is not an oxidation state: in a salt it's usually smaller, and in an alloy it also counts how the atoms share the space.", "Our own script averages the atoms' charges, and gives any maximum of the density on a bond between two like atoms of a non-metal or metalloid to those atoms.", "Electrons between the atoms, as in an electride, count as an atom's unless the density has a maximum there."], "structure": {"origin_choice": 2, "cell": {"a": 4.08, "c": 8.311}, "sites": [["La", "2c", 0.25, 0.25, 0.3395], ["Ru", "2a", 0.75, 0.25, 0], ["As", "2c", 0.25, 0.25, 0.8501], ["N", "2c", 0.25, 0.25, 0.624]], "relaxed_in": "r²SCAN", "starting_structure": "a guess, made by putting other elements into another crystal's structure, and relaxing or resizing it with learned potentials"}, "values": {"mean_charges_e": {"La": 1.8, "Ru": -0.32, "As": 0.19, "N": -1.66}, "mean_basin_volumes_Å3": {"La": 20.8, "Ru": 17.3, "As": 14.7, "N": 16.4}}, "ground_state": {"method": "r²SCAN", "program": "our DFT code", "energy_above_hull_meV_per_atom": 0, "magnetic_order": "none"}, "run_times": {"this_property": ["Our DFT code, r²SCAN single point with Bader charges (8 atoms, 576 k-points): 24 s on 4 vCPUs (AMD EPYC)."]}}